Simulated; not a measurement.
{"material": "Fm-3m PbSe(100) on P-3m1 SrMg₂N₂(0001)", "family": "junctions of semiconductors and insulators", "design": {"substrate": "SrMg2N2", "film": "PbSe", "fit": 1}, "method": "One abrupt interface between two stoichiometric slabs in vacuum, at 0 K, with the film strained to the substrate. Indices are on the axes of each space group's standard setting. Each crystal was relaxed beforehand in r²SCAN+rVV10 in VASP. The learned potential PET-MAD ranked its faces and endings, and with D3 chose the arrangement, and but for magnetic metals and some other magnets set the film's thinning and inner displacements and each slab's far face, which DFT holds as they are. r²SCAN+rVV10 in our DFT code (PAW, 480 eV, dipole correction) relaxed up to 6 Å on each side of the interface, and the same atoms of each slab alone, for up to three pairs of endings. The values are those of the pair with the highest work of separation less the cost of its two cuts, which is the potential's less what the bare slabs gain in DFT. Band edges are those of the unstrained bulk crystals in HSE06, plus any spin–orbit shift, lined up by the atoms' potentials in each slab's middle, and followed to the interface along any field there. The spin–orbit shifts of PbSe are HSE06's own, on that build. They're how far the whole zone's edges move, against the mean potential, when the coupling is turned on. The spin–orbit shifts of SrMg₂N₂ are from r²SCAN in VASP.", "check_against_measurements": {"summary": "The valence offsets were compared with published measurements on 103 pairs, whatever face was measured, and the conduction offsets on 40, many of them derived from measured gaps. They were 0.91 and 0.93 eV off (root mean square). Half of the valence offsets were within 0.38 eV, but 19 missed by over 1 eV, and the worst by 3.9 eV. Sorted afterwards, those with a face that is said to be made neutral by a partly filled plane, or with a warning of a field, did no better than predicting no change, and those with a gap of over 6 eV were about 1.2 eV off. The work and the dipole are unchecked. About a fifth of the library was added after this comparison: most of its magnets, ordered alloys and semimetals, every crystal of over 24 atoms, and those with Pr, Nd or a noble gas.", "properties": {"valence offset": {"bar": "missed, with a mean error in a change of 0.92 eV, against a bar of 0.35 and 1.76 for predicting no change", "least_change_taken_as_resolved": "0.95 eV"}, "conduction offset": {"bar": "missed, with a mean error in a change of 0.70 eV, against a bar of 0.35 and 1.42 for predicting no change", "least_change_taken_as_resolved": "0.95 eV"}}}, "known_limit": "Our DFT code often warns that a k-mesh, which is shifted off Γ, lacks the crystal's symmetry. For 107 bulk crystals with that warning, the HSE06 gaps were within 0.1 eV of VASP's. Its effect on the slabs is untested.", "warnings": ["Nothing tests how far the two crystals would react in time, or whether this interface could be grown. Other faces, endings or oxygen contents can give very different values."], "caution": "Some of these results are doubtful; see the notes after them.", "substrate": {"formula": "SrMg2N2", "space_group": "P-3m1", "lattice_lengths_A": [3.603, 3.603, 6.334], "face": "(0001)", "cells_in_the_ending": 1, "outer_planes_before_relaxing": "Mg, N at 0.6 Å, Sr at 2.3 Å", "on_the_relaxed_bare_face": "each element's outermost atom lies at a depth of 0.0 Å for Mg, 0.6 Å for N and 2.3 Å for Sr", "hse06_gap_eV": 2.95, "r2scan_rvv10_gap_without_spin_orbit_coupling_eV": 2.42, "spin_orbit_coupling_included": true, "bare_ionisation_energy_eV": 3.94, "bare_electron_affinity_eV": 0.99}, "film": {"formula": "PbSe", "space_group": "Fm-3m", "lattice_lengths_A": [6.145, 6.145, 6.145], "face": "(100)", "cells_in_the_ending": 1, "outer_planes_before_relaxing": "PbSe, PbSe at 3.1 Å", "on_the_relaxed_bare_face": "each element's outermost atom lies at a depth of 0.0 Å for Se and 0.1 Å for Pb", "note": "The lattice lengths are the unstrained crystal's, and the bare levels the strained film's.", "hse06_gap_eV": 0.15, "r2scan_rvv10_gap_without_spin_orbit_coupling_eV": 0.57, "spin_orbit_coupling_included": true, "bare_ionisation_energy_eV": 4.5, "bare_electron_affinity_eV": 4.35}, "fit": "3 cells of PbSe(100) on 5 of SrMg₂N₂(0001), with [001] along [1-100], in 56.2 Å² and 123 atoms; the film is strained by +1.6% and −2.3% in the plane and +0.4% along its normal", "values": {"valence_offset_eV": 0.21, "conduction_offset_eV": -2.58, "work_of_separation_J_per_m2": 0.75, "shortest_distance_across_A": 2.42, "interface_dipole_eV": 0.78, "alignment": "straddling (type I), with the lower conduction edge in PbSe and the higher valence edge in PbSe"}, "standard_errors": {}, "definitions": {"valence_offset_eV": "The film's valence edge less the substrate's.", "conduction_offset_eV": "The film's conduction edge less the substrate's.", "work_of_separation_J_per_m2": "The energy to part the interface into two relaxed slabs, with the film still strained.", "shortest_distance_across_A": "The shortest distance between an atom of the substrate and one of the film.", "interface_dipole_eV": "How far joining raises the film's levels against the substrate's, from where a common vacuum level puts them."}, "search": ["the learned potential PET-MAD, with D3's dispersion, relaxed 32 placings, and has a work of separation of 0.85 J/m² for this one", "SrMg₂N₂ ends, before relaxing and in one cell of its face, in Mg, N at 0.6 Å, Sr at 2.3 Å", "PbSe ends, before relaxing and in one cell of its face, in PbSe, PbSe at 3.1 Å"], "other_endings": [], "bonding": "shortest distance across 2.42 Å (Pb–N, the film's atom first); contacts within 1.17 times their covalent radii and 0.7 Å of both atoms' shortest: Pb–N 1.8 per nm² at 2.42 Å, Se–Mg 5.3 per nm² at 2.69–2.83 Å, Pb–Mg 3.6 per nm² at 3.14–3.15 Å", "structure": {"cell_A": [[0.0, 6.24, 0.0], [-9.007, -3.12, 0.0], [0.0, 0.0, 56.0]], "symbols": "Mg N Sr N Mg Mg N Sr N Mg Mg N Sr N Mg Mg N Sr N Mg Mg N Sr N Mg Mg N Sr N Mg Mg N Sr N Mg Mg N Sr N Mg Mg N Sr N Mg Mg N Sr N Mg Mg N Sr N Mg Mg N Sr N Mg Mg N Sr N Mg Mg N Sr N Mg Mg N Sr N Mg Pb Se Pb Se Pb Se Pb Se Pb Se Pb Se Pb Se Pb Se Pb Se Pb Se Pb Se Pb Se Pb Se Pb Se Pb Se Pb Se Pb Se Pb Se Pb Se Pb Se Pb Se Pb Se Pb Se Pb Se", "substrate_atoms": 75, "positions_from_the_learned_potential_A": [[-5.4, 1.04, 7.17], [-7.21, 2.08, 7.76], [-7.2, 0.01, 9.53], [-5.4, 1.04, 11.32], [-7.21, 2.08, 11.87], [-5.4, 1.04, 13.52], [-7.21, 2.08, 14.08], [-7.21, -0.0, 15.86], [-5.4, 1.04, 17.64], [-7.21, 2.08, 18.2], [-5.41, 1.04, 19.85], [-7.22, 2.07, 20.41], [-7.2, -0.01, 22.21], [-5.39, 1.03, 23.77], [-6.99, 2.12, 24.67], [-1.8, 1.04, 7.17], [-3.6, 2.08, 7.76], [-3.59, 0.01, 9.53], [-1.8, 1.04, 11.32], [-3.6, 2.08, 11.87], [-1.8, 1.04, 13.52], [-3.6, 2.08, 14.08], [-3.6, -0.0, 15.86], [-1.8, 1.04, 17.64], [-3.6, 2.08, 18.2], [-1.78, 1.04, 19.87], [-3.59, 2.08, 20.38], [-3.59, -0.0, 22.13], [-1.83, 1.05, 23.91], [-3.65, 2.1, 24.44], [-3.6, 4.16, 7.17], [-5.4, -1.04, 7.76], [-5.39, 3.13, 9.53], [-3.6, 4.16, 11.32], [-5.4, -1.04, 11.87], [-3.6, 4.16, 13.52], [-5.4, -1.04, 14.08], [-5.4, 3.12, 15.86], [-3.6, 4.16, 17.64], [-5.4, -1.04, 18.2], [-3.6, 4.16, 19.86], [-5.42, -1.04, 20.38], [-5.42, 3.12, 22.13], [-3.62, 4.15, 23.76], [-5.36, -1.02, 24.45], [-7.21, -2.08, 7.17], [-0.0, 2.08, 7.76], [-9.0, -3.11, 9.53], [-7.2, -2.08, 11.32], [-0.0, 2.08, 11.87], [-7.21, -2.08, 13.52], [-0.0, 2.08, 14.08], [0.0, 0.0, 15.86], [-7.21, -2.08, 17.64], [-0.0, 2.08, 18.2], [-7.23, -2.08, 19.86], [-9.01, -1.04, 20.44], [-0.0, 0.0, 22.31], [-7.18, -2.07, 23.91], [-0.0, 1.95, 24.74], [-0.0, 4.16, 7.17], [-1.8, 5.2, 7.76], [-1.79, 3.13, 9.53], [-9.0, 1.04, 11.32], [-1.8, 5.2, 11.87], [-0.0, 4.16, 13.52], [-1.8, 5.2, 14.08], [-1.8, 3.12, 15.86], [-0.0, 4.16, 17.64], [-1.8, 5.2, 18.2], [-0.0, 4.17, 19.87], [-1.79, 5.2, 20.41], [-1.8, 3.12, 22.22], [-0.01, 4.21, 24.53], [-2.03, 5.25, 24.67], [-6.04, 1.57, 48.8], [-6.04, -1.57, 48.83], [-6.04, -1.56, 45.92], [-6.03, 1.56, 45.91], [-6.04, 1.57, 42.72], [-6.04, -1.55, 42.72], [-6.04, -1.55, 39.63], [-6.04, 1.57, 39.63], [-6.04, 1.57, 36.55], [-6.04, -1.55, 36.55], [-6.04, -1.55, 33.47], [-6.04, 1.57, 33.47], [-6.12, 1.6, 30.34], [-6.0, -1.52, 30.3], [-6.11, -1.66, 27.45], [-6.01, 1.73, 27.27], [-3.04, 4.69, 48.8], [-3.03, 1.55, 48.83], [-3.03, 1.56, 45.92], [-3.03, 4.68, 45.91], [-3.04, 4.69, 42.72], [-3.04, 1.57, 42.72], [-3.04, 1.57, 39.63], [-3.04, 4.69, 39.63], [-3.04, 4.69, 36.55], [-3.04, 1.57, 36.55], [-3.04, 1.57, 33.47], [-3.04, 4.69, 33.47], [-2.93, 4.72, 30.34], [-3.04, 1.61, 30.29], [-2.94, 1.47, 27.46], [-3.03, 4.85, 27.27], [-0.04, 1.57, 48.8], [-0.03, 4.67, 48.83], [-0.03, 4.68, 45.92], [-0.03, 1.56, 45.91], [-0.04, 1.57, 42.72], [-0.04, 4.69, 42.72], [-0.04, 4.69, 39.63], [-0.04, 1.57, 39.63], [-0.04, 1.57, 36.55], [-0.04, 4.69, 36.55], [-0.04, 4.69, 33.47], [-0.04, 1.57, 33.47], [-0.02, 1.58, 30.42], [-0.02, 4.67, 30.45], [-0.01, 4.4, 26.93], [-0.02, 1.38, 27.38]], "relaxed_positions_A": [[-5.4, 1.04, 7.17], [-7.21, 2.08, 7.76], [-7.2, 0.01, 9.53], [-5.4, 1.04, 11.32], [-7.21, 2.08, 11.87], [-5.4, 1.04, 13.52], [-7.21, 2.08, 14.08], [-7.21, 0.0, 15.86], [-5.4, 1.04, 17.64], [-7.21, 2.08, 18.2], [-5.41, 1.04, 19.86], [-7.22, 2.08, 20.42], [-7.19, -0.01, 22.22], [-5.38, 1.03, 23.77], [-6.99, 2.12, 24.67], [-1.8, 1.04, 7.17], [-3.6, 2.08, 7.76], [-3.59, 0.01, 9.53], [-1.8, 1.04, 11.32], [-3.6, 2.08, 11.87], [-1.8, 1.04, 13.52], [-3.6, 2.08, 14.08], [-3.6, 0.0, 15.86], [-1.8, 1.04, 17.64], [-3.6, 2.08, 18.2], [-1.79, 1.04, 19.87], [-3.59, 2.08, 20.4], [-3.59, -0.0, 22.14], [-1.83, 1.05, 23.93], [-3.65, 2.11, 24.46], [-3.6, 4.16, 7.17], [-5.4, -1.04, 7.76], [-5.39, 3.13, 9.53], [-3.6, 4.16, 11.32], [-5.4, -1.04, 11.87], [-3.6, 4.16, 13.52], [-5.4, -1.04, 14.08], [-5.4, 3.12, 15.86], [-3.6, 4.16, 17.64], [-5.4, -1.04, 18.2], [-3.6, 4.16, 19.86], [-5.42, -1.04, 20.4], [-5.42, 3.12, 22.14], [-3.62, 4.15, 23.77], [-5.35, -1.01, 24.46], [-7.21, -2.08, 7.17], [-0.0, 2.08, 7.76], [-9.0, -3.11, 9.53], [-7.2, -2.08, 11.32], [0.0, 2.08, 11.87], [-7.21, -2.08, 13.52], [0.0, 2.08, 14.08], [0.0, 0.0, 15.86], [-7.21, -2.08, 17.64], [0.0, 2.08, 18.2], [-7.22, -2.08, 19.87], [-9.01, -1.04, 20.45], [-0.0, 0.02, 22.3], [-7.17, -2.07, 23.94], [-0.0, 1.95, 24.74], [-0.0, 4.16, 7.17], [-1.8, 5.2, 7.76], [-1.79, 3.13, 9.53], [-9.0, 1.04, 11.32], [-1.8, 5.2, 11.87], [0.0, 4.16, 13.52], [-1.8, 5.2, 14.08], [-1.8, 3.12, 15.86], [0.0, 4.16, 17.64], [-1.8, 5.2, 18.2], [-0.0, 4.17, 19.87], [-1.79, 5.2, 20.42], [-1.81, 3.12, 22.22], [-0.0, 4.2, 24.5], [-2.02, 5.24, 24.66], [-6.03, 1.6, 48.79], [-6.02, -1.54, 48.82], [-6.02, -1.53, 45.92], [-6.02, 1.58, 45.91], [-6.02, 1.6, 42.71], [-6.02, -1.52, 42.71], [-6.02, -1.52, 39.63], [-6.02, 1.6, 39.63], [-6.02, 1.6, 36.55], [-6.02, -1.52, 36.55], [-6.02, -1.52, 33.46], [-6.02, 1.6, 33.46], [-6.11, 1.59, 30.34], [-6.01, -1.52, 30.31], [-6.11, -1.69, 27.44], [-6.02, 1.7, 27.28], [-3.02, 4.72, 48.79], [-3.02, 1.58, 48.82], [-3.02, 1.59, 45.92], [-3.02, 4.7, 45.91], [-3.02, 4.72, 42.71], [-3.02, 1.6, 42.71], [-3.02, 1.6, 39.63], [-3.02, 4.72, 39.63], [-3.02, 4.72, 36.55], [-3.02, 1.6, 36.55], [-3.02, 1.6, 33.46], [-3.02, 4.72, 33.46], [-2.94, 4.72, 30.33], [-3.03, 1.61, 30.31], [-2.94, 1.44, 27.44], [-3.02, 4.82, 27.27], [-0.02, 1.6, 48.79], [-0.02, 4.7, 48.82], [-0.02, 4.71, 45.92], [-0.01, 1.58, 45.91], [-0.02, 1.6, 42.71], [-0.02, 4.72, 42.71], [-0.02, 4.72, 39.63], [-0.02, 1.6, 39.63], [-0.02, 1.6, 36.55], [-0.02, 4.72, 36.55], [-0.02, 4.72, 33.46], [-0.02, 1.6, 33.46], [-0.02, 1.59, 30.42], [-0.02, 4.7, 30.45], [-0.02, 4.41, 26.91], [-0.02, 1.44, 27.38]], "largest_force_eV_per_A": 0.069}, "notes_on_the_results": {"warnings": ["Spin–orbit coupling may close or invert PbSe's gap, so its edges may be out by a few tenths of an eV.", "The comparison with measurements had no search of the whole zone, and took every spin–orbit shift from r²SCAN, so it doesn't test how the edges of PbSe are found here."]}, "run_times": ["structure search with the learned potential PET-MAD and D3 (123 atoms): 181 s on 16 vCPUs (AMD EPYC).", "r²SCAN+rVV10 potentials and edges of a bulk crystal in our DFT code, 2 runs (2 to 5 atoms): 4 to 6 s each on 16 vCPUs (AMD EPYC).", "HSE06 band edges of a bulk crystal in our DFT code, 2 runs (2 to 5 atoms): 6 to 9 s each on 16 vCPUs (AMD EPYC, Intel Xeon).", "r²SCAN+rVV10 relaxation of a slab in our DFT code, 3 runs (48 to 123 atoms): 52 to 452 s each on 16 vCPUs (AMD EPYC).", "r²SCAN+rVV10 single point of a slab in our DFT code, 3 runs (48 to 123 atoms): 23 to 259 s each on 16 vCPUs (AMD EPYC).", "HSE06 band edges of SrMg₂N₂, at listed points and over the zone, in our DFT code (5 atoms): 11 s on 16 vCPUs (AMD EPYC).", "HSE06 band edges of PbSe, at listed points and over the zone, in our DFT code (2 atoms): 9 s on 16 vCPUs (Intel Xeon).", "HSE06 band edges of PbSe over the zone, without and with spin–orbit coupling, each started from r²SCAN, in our DFT code (2 atoms): 41 s on 16 vCPUs (Intel Xeon)."]}